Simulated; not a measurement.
{"property": "nucleation of a metal on a surface: a small cluster", "metal": "Ta", "atoms": 3, "substrate": "bare RuO₂(110)", "series": ["Ta clusters on bare RuO₂(110), by the number of atoms", "Clusters of 3 atoms on bare RuO₂(110), by the metal", "Clusters of 3 Ta atoms, by the substrate"], "slab": "The slab was cut from the bulk crystal, with 3 trilayers. The lowest is held at the bulk's places. Its cell has 108 atoms. This slab's lowest state is magnetic in r²SCAN+rVV10, and more weakly so in RPBE, which wasn't checked against a measurement.", "method": "Plane-wave PAW DFT, with a dipole correction, a 3×3 k-mesh and 0.15 eV of Gaussian smearing, from which the energies are extrapolated to none. PBEsol (cutoff 510 eV) chose the structures. r²SCAN+rVV10 (570 eV) and RPBE (510 eV) relaxed those again wherever they give a value, with no wider search. All are on r²SCAN+rVV10's lattice. In the DFT code each final energy had a search for lower electronic states with collinear spins, which doesn't try every magnetic order. There is no spin–orbit, zero-point or thermal term, and no vibrations were calculated. The free atom is in each method's lowest state, which needn't be the real atom's.", "search": "The learned potentials PET-MAD-S v1.6.0 and PET-OMat-S v1.0.0 (with D3) and a third one relaxed 530 random, grown and altered starts, and any that split or came within 4.3 Å of its periodic image was dropped. PBEsol at 450 eV on a 2×2 k-mesh shifted off Γ began to relax 9 of their low structures, and went on with 2, of which 1 had the full settings. A potential also chose some of the relaxations' steps, but every structure here ends on DFT's own forces (at most 0.06 eV/Å, or 0.08 in the other relaxed methods). The lowest cluster was relaxed from a structure that another search had found.", "definitions": "On the learned potentials most of this metal's clusters break bonds of this surface, so flat and heaped ones aren't compared. The energies are of the lowest structure that was met by relaxing clusters onto the surface, and include any reaction, so the binding against free atoms is only a lower bound. A positive binding is a gain.", "known_errors": "This method missed our own marks against measurements. In r²SCAN+rVV10, dimers' binding on metals had a median error of 47% (0.09 eV; always guessing the measured median gives 34%), too strong in 6 of 14, with the right sign in 10 of 11 changes over 0.1 eV. Lone atoms' binding, nearly all on metals, had a median error of 26% (0.53 eV; always guessing the measured median gives 15%), too strong in 21 of 26, with the right sign in 48 of 62 changes over 0.1 eV. Whether the flat cluster of six is the lower gave the observed wetting in 50 of 59 pairs, and wrongly said 'wets' in 9 and 'does not wet' in 0, while guessing that metals alone are wetted gets 50. No nitride, silica or passivated face was among these. A search of twice the effort from another seed, on 5 random pairs of this sort, ended over 0.1 eV lower for 3 of 10 structures and as much higher for 1 (by at most 0.6 eV, or 4% of that one's binding against free atoms).", "doubts": ["Some of these results are doubtful; see the notes after them."], "energies_eV": {"binding per atom, against lone adatoms": {"PBEsol": -0.16, "r²SCAN+rVV10": -0.47, "RPBE": 0.0}, "energy per atom over the bulk metal": {"PBEsol": -2.86, "r²SCAN+rVV10": -3.18, "RPBE": -2.92}, "binding per atom, against free atoms": {"PBEsol": 11.79, "r²SCAN+rVV10": 11.49, "RPBE": 10.4}}, "agreement_on_the_sign": {"binding per atom, against lone adatoms": "too close to tell, as a value is within 0.04 eV of zero"}, "structures_in_PBEsol": {"surface_cell_ang": [[11.25, 0.0], [-4.16, 10.45]], "lowest": {"shape": "planar", "distances_between_neighbours_ang": [2.87, 3.37, 3.46], "each_atom's_nearest_in_the_slab_ang": ["O 1.96, O 2.00, O 2.02, O 2.06", "O 1.80, O 1.97, O 2.06", "O 1.83, O 1.98, O 2.01"], "heights_over_the_clean_slab's_highest_atom_but_H_ang": [-1.01, -0.02, 0.44], "slab_bonds_parted": {"O–Ru": 9}, "largest_move_of_a_slab_atom_but_H_ang": 2.75, "bader_charge_e": 6.85, "atoms'_Hirshfeld_moments_muB": [0.0, 0.0, 0.0], "moment_of_the_cell_muB": 3.0, "work_function_eV": 5.27, "binding_within_the_cluster_lifted_off_and_frozen_eV": 6.04, "binding_of_that_frozen_cluster_to_the_slab_eV": 29.34, "distance_to_its_periodic_image_ang": 8.0, "atoms_from_its_middle_ang": ["Ta -1.54 -0.45 -0.81", "Ta 1.70 -1.16 0.17", "Ta -0.16 1.61 0.64"], "nearest_slab_atoms_ang": ["O 3.06 -2.25 0.63", "O -0.31 3.33 1.24", "O -0.26 -0.74 0.65", "O 2.73 -0.17 -1.17", "O 1.67 0.87 0.85", "O -0.03 -0.40 -2.12", "O -2.07 1.02 0.47", "O -2.21 1.03 -2.09", "O 0.77 -2.74 -0.89", "Ru 1.69 -1.53 -2.31", "Ru -0.36 3.70 -0.76", "Ru -3.77 -1.64 -1.04", "Ru -1.46 -3.14 -1.07", "Ru -0.25 1.65 -2.16", "Ru 2.10 1.82 -1.03", "O -4.46 0.31 -0.89", "O 1.60 3.70 -0.80", "Ru -3.50 2.02 -0.82", "O 3.28 -2.63 -2.19", "O -2.36 3.62 -0.82", "O -3.83 -1.57 -2.95"]}}, "lone_adatom": {"binding_against_the_free_atom_eV": {"PBEsol": 11.95, "r²SCAN+rVV10": 11.96, "RPBE": 10.4}, "in_PBEsol": {"each_atom's_nearest_in_the_slab_ang": ["O 1.85, O 1.85, O 1.93"], "heights_over_the_clean_slab's_highest_atom_but_H_ang": [-0.53], "slab_bonds_parted": {"O–Ru": 3}, "largest_move_of_a_slab_atom_but_H_ang": 2.19, "bader_charge_e": 2.7, "atoms'_Hirshfeld_moments_muB": [0.0], "moment_of_the_cell_muB": 5.7, "work_function_eV": 5.42}}, "free_atom's_unpaired_electrons": {"PBEsol": 3.0, "r²SCAN+rVV10": 3.0, "RPBE": 3.0}, "bulk_metal_cohesive_energy_eV": {"PBEsol": 8.93, "r²SCAN+rVV10": 8.3, "RPBE": 7.48}, "clean_slab_in_PBEsol": {"work_function_eV": 5.39}, "other_runs": "Those of the lone adatom, the clean slab and the other references are in this pair's record of two atoms, and each smaller cluster's in its own.", "notes_on_the_results": {"doubts": ["An atom of the lowest cluster lies 1.0 Å below the slab's highest atom but H, and so in the surface or a hollow of it.", "On the learned potentials, bonds of the slab parted under 97% of the clusters of four that were let down on it. Such structures are many, so a lower one may well have been missed, for the lone adatom too.", "The clean slab is magnetic in PBEsol, r²SCAN+rVV10 and RPBE, which may be an artefact, and the energies there include whatever of that magnetism the metal quenches."]}, "run_times": ["relaxations with a learned potential, and not DFT, 2 runs (111 atoms): 13 to 32 s each on one shared H100.", "search for a cluster's structures on the learned potential PET-MAD-S v1.6.0 (111 atoms): 1,857 s on 8 vCPUs (AMD EPYC).", "search for a cluster's structures on the learned potential PET-OMat-S v1.0.0 (111 atoms): 1,853 s on 8 vCPUs (AMD EPYC).", "PBEsol points of a first look at a cluster, in the DFT code, 6 runs (111 atoms): 97 to 214 s each on 16 vCPUs (AMD EPYC).", "PBEsol points of a first look at a cluster (first steps chosen on PET-MAD-S v1.6.0, corrected to them), in the DFT code, 2 runs (111 atoms): 178 to 202 s each on 16 vCPUs (AMD EPYC).", "PBEsol points of a first look at a cluster (first steps chosen on PET-OMat-S v1.0.0, corrected to them), in the DFT code (111 atoms): 146 s on 16 vCPUs (AMD EPYC).", "PBEsol points that relax a cluster, in the DFT code (111 atoms): 420 s on 16 vCPUs (AMD EPYC).", "PBEsol points that relax a cluster (first steps chosen on PET-OMat-S v1.0.0, corrected to them), in the DFT code (111 atoms): 353 s on 16 vCPUs (AMD EPYC).", "PBEsol points that relax a cluster, with the search for lower states, in the DFT code (111 atoms): 1,236 s on 32 vCPUs (AMD EPYC).", "r²SCAN+rVV10 points that relax a cluster, with the search for lower states, in the DFT code (111 atoms): 4,155 s on 32 vCPUs (AMD EPYC 9755).", "RPBE points that relax a cluster, with the search for lower states, in the DFT code (111 atoms): 2,428 s on 32 vCPUs (AMD EPYC 9755).", "PBEsol single points of a cluster lifted off its slab, with the search for lower states, in the DFT code (3 atoms): 85 s on 8 vCPUs (AMD EPYC).", "PBEsol points that relax a cluster, with the search for lower states, in the DFT code (111 atoms): 57 s on one H100.", "r²SCAN+rVV10 points that relax a cluster, with the search for lower states, in the DFT code (111 atoms): 99 s on one H100.", "RPBE points that relax a cluster, with the search for lower states, in the DFT code, 2 runs (111 atoms): 44 to 152 s each on one H100.", "PBEsol single points of a cluster lifted off its slab, with the search for lower states, in the DFT code (3 atoms): 12 s on one H100."]}